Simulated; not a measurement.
{"capacitor": "A film of polar (Pca2₁) HfO₂ (001), 8 cation planes thick, at the polar bulk's lattice, between RuAl(110) electrodes, polarised upwards, with one O moved from the film's outermost layer into the electrode at the bottom face", "model": "It's a periodic stack at 0 K, which starts as one domain with abrupt, coherent interfaces, though the search may move their outermost anions. One slab of the electrode joins the film's top to the next image's bottom, which shorts the capacitor. The cell's area is 78.5 Å², each plane has 6 of the film's cations, and the electrodes are strained onto it. Unless a change is named, the film starts stoichiometric, with each face ending in half of a plane of O, one for each outermost cation. Polarisation is counted from the cubic fluorite's, with every O kept between its two planes of cations.", "method": "Plane-wave PAW DFT in VASP 6.6.1 at 520 eV, with 2 irreducible k-points, Gaussian smearing of 0.15 eV and no spin. For each face the learned potential PET-MAD proposed structures, from a basin-hopping search of the registry and the outermost atoms' places, at one orientation of the electrode. Where it found several low ones, they were ranked by three DFT steps each, in a film of 6 cation planes whose middle was held as in the bulk. The whole stack's atoms and its third cell vector were then relaxed in r²SCAN+rVV10, with PET-MAD proposing the steps. Every other method is a single point on that structure. In that relaxed stack PET-MAD tried 18 anions to take and 24 places for the atom. After three DFT steps its best starts had 0.17 eV, 0.42 eV and 0.00 eV over the one that was relaxed in r²SCAN+rVV10, as a neutral cell. The defect repeats every 79 Å² (1.3×10¹⁴ cm⁻²), with its nearest image 5.2 Å away. A defect can trade electrons with the electrodes, and a charged one is then a sheet of charge, which can cost more than a dilute one would. No atom enters or leaves the cell. Where atoms took each other's sites, the defect is given where it ended. The emptied site is carried with the cation planes beside it. The bands' shifts are those of the electrostatic potential at the cations. A barrier is the distance from the Fermi level to the film's band edge, extrapolated to its outermost cations along the straight line of the electrostatic potential at its middle's atoms, whose slope is the field. In a polar (001) fluorite that line is fitted with a tail from each face, which falls to 31% a plane, so its field is the one that the middle would have without the faces' distortions. r²SCAN+rVV10's edges are those of a crystal that repeats the film's middle, on a Γ-centred mesh and without spin–orbit coupling. A layer's offset is null where it lacks a fifth or more of the bulk's anions. The outermost layer has the O on both sides of the outermost cations.", "known_errors": "Against measurements of which electrode takes more oxygen from Hf₀.₅Zr₀.₅O₂, three of four pairs are in the right order, which just misses our mark. TiN rightly comes before RuO₂, Mo and Pt, but W wrongly comes after Pt, by 0.3 eV (9%). Faces of nearly the same energy can have very different barriers, and the search can miss a lower one. Between HfO₂, Hf₀.₅Zr₀.₅O₂ and ZrO₂ on one electrode, beyond the usual shift between those films, 30% of the barriers differed by over 0.25 eV (14% of their mean), and the worst by 2.5 eV, which can reverse the change on switching. So such a difference may come from the face that was found, and not from the film or electrode.", "numerical_checks": "The relaxation took 4 DFT points, and left a largest force of 0.028 eV/Å. A single point with spin ended with moments of up to 0.22 µB, on Ru, and an energy 0.010 eV a cell lower.", "the_film's_bulk": {"lattice": "stress-free", "atoms_in_its_cell": 12, "that_cell's_r²SCAN+rVV10_edges_A": [5.221, 5.012, 5.035], "angles_deg": [90.0, 90.0, 90.0], "gaps_eV": {"r²SCAN+rVV10": 4.95, "PBEsol": 4.36, "LDA": 4.28, "RPBE": 4.54, "TASK": 5.82, "HSE06": 6.12}, "the_polar_phase's_r²SCAN+rVV10_polarisation_across_the_film_uC_per_cm2": 54.8, "its_PBEsol_optical_permittivity": 5.0}, "the_electrodes": {"crystal": "CsCl-type RuAl", "face": "RuAl(110)", "r²SCAN+rVV10_bulk_a_b_c_A": [2.981, 2.981, 2.981], "principal_strains_to_fit_the_film_percent": [3.0, 1.1], "atomic_planes": 5, "atoms_in_its_first_plane": {"Al": 6, "Ru": 6}}, "energy_to_make_it_eV": {"r²SCAN+rVV10": 2.23, "PBEsol": 2.24, "LDA": 2.12, "RPBE": 2.42, "the_methods_agree_in_sign": "yes", "PBEsol_on_a_finer_k-mesh": 2.25, "r²SCAN+rVV10_with_spin": 2.22}, "without_the_defect": {"outcome": "It stays polar, with 109% of the bulk's polarisation across its middle.", "r²SCAN+rVV10_barriers_at_the_bottom_and_top_eV": {"for_electrons": [1.79, 2.45], "for_holes": [3.21, 2.55]}, "r²SCAN+rVV10_upward_field_MV_per_cm": 3.8}, "r²SCAN+rVV10_surroundings": {"the_emptied_site": {"height_above_the_bottom_cation_plane_A": -1.39, "its_nearest_atoms_before_A": "Al 1.86; Hf 2.18; Ru 2.23; Hf 2.29; Ru 2.32; O 2.61; O 2.69; O 2.72", "and_after_A": "Al 1.79; Ru 2.13; Hf 2.21; Ru 2.36; Hf 2.41; O 2.44; O 2.63; O 2.76"}, "the_moved_or_added_atom": {"height_above_the_bottom_cation_plane_A": -3.66, "its_nearest_atoms_A": "Al 1.81; Al 1.82; Ru 2.13; Ru 2.19; Ru 2.22; Ru 2.31; O 2.68; O 2.76", "Bader_charge_e": -1.41, "depth_past_the_electrode's_first_plane_of_metal_A": 0.96}, "electrons_that_the_electrode's_own_atoms_gain_at_the_bottom_and_top_by_Bader": [-0.44, 0.11], "cation_planes_from_the_bottom": {"height_A": [0.0, 2.48, 5.0, 7.51, 10.02, 12.53, 15.02, 17.47], "cations'_offset_above_their_layer's_anions_A": [null, 0.3, 0.31, 0.31, 0.32, 0.32, 0.33, null], "that_offset_in_the_bulk_A": [0.29, 0.29, 0.29, 0.29, 0.29, 0.29, 0.29, 0.29], "states_at_the_Fermi_level_per_eV_and_cation": [0.065, 0.0029, 0.00021, 1.7e-05, 4.8e-05, 0.00057, 0.0061, 0.13], "cations'_mean_Bader_charge_e": [2.44, 2.65, 2.65, 2.65, 2.66, 2.66, 2.65, 2.34], "that_offset_without_the_defect_A": [null, 0.3, 0.31, 0.31, 0.32, 0.32, 0.33, null], "the_defect's_shift_of_the_bands_against_the_Fermi_level_eV": [0.05, -0.01, 0.01, 0.02, 0.02, 0.02, 0.01, 0.0]}}, "r²SCAN+rVV10_structure": {"formula": "O96Hf48Al30Ru30", "cell_A": [[5.221, 0.0, 0.0], [0.0, 15.035, 0.0], [0.832, 6.061, 30.934]], "only_these_atoms_are_printed": "those within 4.5 Å of the defect", "the_emptied_site_x_y_z_A": [4.08, 13.58, -1.39], "atoms_x_y_z_A": "Al 1.63 0.43 -6.89; Ru 2.46 12.96 -6.89; Ru 4.23 0.45 -6.87; Al 3.48 14.10 -4.98; Ru 2.50 1.82 -4.88; Al 5.11 1.75 -4.85; Al 1.62 11.70 -4.78; Ru 4.23 11.71 -4.77; Ru 0.71 14.22 -4.75; O 2.50 14.89 -3.66; Ru 0.89 3.00 -2.88; Al 3.56 3.04 -2.76; Al 5.04 12.87 -2.73; Al 3.27 10.52 -2.71; Ru 4.25 0.52 -2.67; Ru 2.50 12.91 -2.65; Ru 0.65 10.45 -2.65; Al 1.35 0.49 -2.43; O 2.51 1.73 -1.74; O 1.54 14.19 -1.17; Hf 5.08 9.95 -0.09; Hf 2.37 12.57 -0.03; Hf 5.07 15.00 -0.01; O 3.34 10.90 0.58; O 0.70 11.62 0.66; O 0.72 1.62 0.68; O 3.37 0.93 0.74; O 3.95 13.54 1.04; O 1.32 13.99 1.26; Hf 0.14 12.62 2.46; Hf 2.75 14.94 2.48"}, "run_times": ["r²SCAN+rVV10 relaxation of the film's bulk crystal in VASP (12 atoms): 678 s on 32 vCPUs (AMD EPYC).", "r²SCAN+rVV10, PBEsol, LDA, RPBE, TASK band edges of the film's bulk crystal in VASP (12 atoms): 100 s on 32 vCPUs (AMD EPYC).", "HSE06 band edges of the film's bulk crystal in VASP (12 atoms): 1,671 s on 32 vCPUs (AMD EPYC).", "r²SCAN+rVV10 Berry phases and PBEsol optical permittivity of the film's bulk crystal in VASP (12 atoms): 1,045 s on 32 vCPUs (AMD EPYC).", "r²SCAN+rVV10 relaxation of an electrode's bulk crystal in VASP (2 atoms): 301 s on 16 vCPUs (AMD EPYC).", "search for an interface's structure with the learned potential PET-MAD, 2 runs (132 atoms): 588 to 627 s each on 32 vCPUs (AMD EPYC).", "first relaxation of a capacitor with the learned potential PET-MAD, 8 runs (168 to 204 atoms): 19 to 32 s each on 8 vCPUs (AMD EPYC).", "r²SCAN+rVV10 relaxation of a capacitor in VASP, with steps from PET-MAD, 11 runs (168 to 204 atoms): 1,307 to 3,963 s each on 32 vCPUs (AMD EPYC, Intel Xeon).", "search for a defect's site with the learned potential PET-MAD (204 atoms): 262 s on 32 vCPUs (Intel Xeon).", "r²SCAN+rVV10 single point of a capacitor in VASP, with Bader charges by critic2, 2 runs (204 atoms): 1,103 to 1,371 s each on 32 vCPUs (AMD EPYC, Intel Xeon).", "PBEsol, LDA, RPBE single points of a capacitor in VASP, 2 runs (204 atoms): 1,698 to 1,759 s each on 32 vCPUs (AMD EPYC, Intel Xeon).", "PBEsol single point of a capacitor in VASP, 2 runs (204 atoms): 1,514 to 2,189 s each on 32 vCPUs (AMD EPYC).", "r²SCAN+rVV10 single point of a capacitor with spin in VASP, 2 runs (204 atoms): 2,996 to 3,586 s each on 32 vCPUs (AMD EPYC, Intel Xeon).", "tighter r²SCAN+rVV10 single point of a capacitor with spin in VASP (204 atoms): 3,529 s on 32 vCPUs (Intel Xeon).", "TASK single point of a capacitor in VASP (204 atoms): 1,754 s on 32 vCPUs (AMD EPYC).", "r²SCAN+rVV10 band edges and Berry phase of a crystal that repeats the film's middle in VASP (12 atoms): 80 s on 32 vCPUs (AMD EPYC)."]}